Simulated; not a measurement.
{"formula": "Sr7Ru4O19", "space_group": "C2/m", "property": "altermagnetism and spin splitting", "method": {"name": "r²SCAN", "program": "dft", "known_error": "Its classing of a given order agreed with a second analysis for all 137 antiferromagnets in our tests, so it is as sure as the calculated order and structure."}, "notes": ["These values belong to the calculated collinear order, which may well not be the real one, and another order would have others.", "The remaining notes are on the crystal's structure and ground state.", "Without a U, r²SCAN can turn an insulating oxide or halide with moments into a metal.", "r²SCAN can give a metal moments that are too large, or that the real one lacks, and can choose the wrong order."], "caution": "The crystal's structure or ground state is in some doubt; see the notes after the results.", "structure": {"cell": {"a": 13.577, "b": 5.549, "c": 10.346, "beta": 98.58}, "sites": [["Sr", "2a", 0, 0, 0], ["Sr", "4i", 0.0793, 0, 0.6687], ["Sr", "4i", 0.2988, 0, 0.9086], ["Sr", "4i", 0.3615, 0, 0.5495], ["Ru", "4i", 0.1729, 0, 0.2847], ["Ru", "4i", 0.4634, 0, 0.1783], ["O", "2b", 0, 0.5, 0], ["O", "4i", 0.1042, 0, 0.433], ["O", "4i", 0.1989, 0, 0.119], ["O", "4i", 0.4513, 0, 0.355], ["O", "8j", 0.0704, 0.2551, 0.216], ["O", "8j", 0.1276, 0.2558, 0.8748], ["O", "8j", 0.2405, 0.2605, 0.6517]], "relaxed_in": "r²SCAN", "starting_structure": "a guess, made by putting other elements into another crystal's structure, and relaxing or resizing it with learned potentials"}, "values": {"is_altermagnet": false, "largest_spin_moment_within_a_sphere_μB": 1.12}, "ground_state": {"method": "r²SCAN", "program": "dft", "energy_above_hull_meV_per_atom": 0, "magnetic_order": "antiferromagnetic"}, "notes_on_the_results": {"notes": ["In the calculated order, spins are opposed in all of the Ru2–Ru2 pairs at 3.96 Å and in all of the Ru1–Ru2 pairs at 4.01 Å. An element's sites are numbered as they come in the structure. The real crystal's pattern can be another.", "It isn't an altermagnet, since a translation takes one spin's atoms to the other's, which makes the two spins' bands the same at every k-point. None of the orders that were searched is one.", "The remaining notes are on the crystal's structure and ground state.", "The ground state leaves out spin–orbit coupling, which is strong on Ru, and can change or remove the moments, and with them the order and any gap."]}}